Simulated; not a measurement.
{"material": "F-43m CdSe(110) on P4mm PbTiO₃(100)", "family": "junctions of semiconductors and insulators", "design": {"substrate": "PbTiO3", "film": "CdSe F-43m", "fit": 1}, "method": "One abrupt interface between two stoichiometric slabs in vacuum, at 0 K, with the film strained to the substrate. Indices are on the axes of each space group's standard setting. Each crystal was relaxed beforehand in r²SCAN+rVV10 in VASP. The learned potential PET-MAD ranked its faces and endings, and with D3 chose the arrangement, and but for magnetic metals and some other magnets set the film's thinning and inner displacements and each slab's far face, which DFT holds as they are. r²SCAN+rVV10 in our DFT code (PAW, 480 eV, dipole correction) relaxed up to 6 Å on each side of the interface, and the same atoms of each slab alone, for up to three pairs of endings. The values are those of the pair with the highest work of separation less the cost of its two cuts, which is the potential's less what the bare slabs gain in DFT. Band edges are those of the unstrained bulk crystals in HSE06, plus any spin–orbit shift from r²SCAN in VASP, lined up by the atoms' potentials in each slab's middle, and followed to the interface along any field there.", "check_against_measurements": {"summary": "The valence offsets were compared with published measurements on 103 pairs, whatever face was measured, and the conduction offsets on 40, many of them derived from measured gaps. They were 0.91 and 0.93 eV off (root mean square). Half of the valence offsets were within 0.38 eV, but 19 missed by over 1 eV, and the worst by 3.9 eV. Sorted afterwards, those with a face that is said to be made neutral by a partly filled plane, or with a warning of a field, did no better than predicting no change, and those with a gap of over 6 eV were about 1.2 eV off. The work and the dipole are unchecked. About a fifth of the library was added after this comparison: most of its magnets, ordered alloys and semimetals, every crystal of over 24 atoms, and those with Pr, Nd or a noble gas.", "properties": {"valence offset": {"bar": "missed, with a mean error in a change of 0.92 eV, against a bar of 0.35 and 1.76 for predicting no change", "least_change_taken_as_resolved": "0.95 eV"}, "conduction offset": {"bar": "missed, with a mean error in a change of 0.70 eV, against a bar of 0.35 and 1.42 for predicting no change", "least_change_taken_as_resolved": "0.95 eV"}}}, "known_limit": "Our DFT code often warns that a k-mesh, which is shifted off Γ, lacks the crystal's symmetry. For 107 bulk crystals with that warning, the HSE06 gaps were within 0.1 eV of VASP's. Its effect on the slabs is untested.", "warnings": ["Nothing tests how far the two crystals would react in time, or whether this interface could be grown. Other faces, endings or oxygen contents can give very different values."], "substrate": {"formula": "PbTiO3", "space_group": "P4mm", "lattice_lengths_A": [3.895, 3.895, 4.133], "face": "(100)", "cells_in_the_ending": 1, "outer_planes_before_relaxing": "TiO₂, PbO at 1.9 Å", "on_the_relaxed_bare_face": "each element's outermost atom lies at a depth of 0.0 Å for O, 0.2 Å for Ti and 1.8 Å for Pb", "hse06_gap_eV": 2.86, "r2scan_rvv10_gap_without_spin_orbit_coupling_eV": 2.0, "spin_orbit_coupling_included": true, "bare_ionisation_energy_eV": 6.12, "bare_electron_affinity_eV": 3.27}, "film": {"formula": "CdSe", "space_group": "F-43m", "lattice_lengths_A": [6.111, 6.111, 6.111], "face": "(110)", "cells_in_the_ending": 1, "outer_planes_before_relaxing": "CdSe, CdSe at 2.2 Å", "on_the_relaxed_bare_face": "each element's outermost atom lies at a depth of 0.0 Å for Se and 0.8 Å for Cd", "note": "The lattice lengths are the unstrained crystal's, and the bare levels the strained film's.", "hse06_gap_eV": 1.39, "r2scan_rvv10_gap_without_spin_orbit_coupling_eV": 1.01, "spin_orbit_coupling_included": true, "bare_ionisation_energy_eV": 6.12, "bare_electron_affinity_eV": 4.73}, "fit": "2 cells of CdSe(110) on 3 of PbTiO₃(100), with [1-10] along [001], in 48.3 Å² and 119 atoms; the film is strained by −4.3% and −4.4% in the plane and +4.7% along its normal", "values": {"valence_offset_eV": 0.63, "conduction_offset_eV": -0.84, "work_of_separation_J_per_m2": 0.59, "shortest_distance_across_A": 2.28, "interface_dipole_eV": 0.63, "alignment": "straddling (type I), with the lower conduction edge in CdSe and the higher valence edge in CdSe"}, "standard_errors": {}, "definitions": {"valence_offset_eV": "The film's valence edge less the substrate's.", "conduction_offset_eV": "The film's conduction edge less the substrate's.", "work_of_separation_J_per_m2": "The energy to part the interface into two relaxed slabs, with the film still strained.", "shortest_distance_across_A": "The shortest distance between an atom of the substrate and one of the film.", "interface_dipole_eV": "How far joining raises the film's levels against the substrate's, from where a common vacuum level puts them."}, "search": ["the learned potential PET-MAD, with D3's dispersion, relaxed 32 placings of 2 pairs of endings, and has a work of separation of 0.63 J/m² for this one", "PbTiO₃ ends, before relaxing and in one cell of its face, in TiO₂, PbO at 1.9 Å", "CdSe ends, before relaxing and in one cell of its face, in CdSe, CdSe at 2.2 Å"], "other_endings": ["in the same DFT with PbTiO₃ ending in PbO, TiO₂ at 1.9 Å, which ranks 0.24 J/m² behind: valence offset +0.13 eV, conduction offset −1.34 eV, dipole +1.12 eV and work of separation 0.35 J/m², with a bare ionisation energy of 5.13 eV for PbTiO₃ and Cd–O nearest across (its joined cell's furthest atom, of Cd, moved 0.82 Å)"], "bonding": "shortest distance across 2.28 Å (Cd–O, the film's atom first); contacts within 1.17 times their covalent radii and 0.7 Å of both atoms' shortest: Cd–O 2.1 per nm² at 2.28 Å, Se–Ti 4.1 per nm² at 2.66–2.77 Å", "structure": {"cell_A": [[0.0, 4.133, 0.0], [-11.686, 0.0, 0.0], [0.0, 0.0, 56.0]], "symbols": "Pb O Ti O O Pb O Ti O O Pb O Ti O O Pb O Ti O O Pb O Ti O O Pb O Ti O O Pb O Ti O O Pb O Ti O O Pb O Ti O O Pb O Ti O O Pb O Ti O O Pb O Ti O O Pb O Ti O O Pb O Ti O O Pb O Ti O O Cd Se Cd Se Cd Se Cd Se Cd Se Cd Se Cd Se Cd Se Cd Se Cd Se Cd Se Cd Se Cd Se Cd Se Cd Se Cd Se Cd Se Cd Se Cd Se Cd Se Cd Se Cd Se", "substrate_atoms": 75, "positions_from_the_learned_potential_A": [[-7.78, 3.96, 6.62], [-5.85, 2.58, 6.61], [-5.84, 2.21, 8.46], [-5.85, 0.44, 8.47], [-7.79, 2.58, 8.49], [-7.78, 4.12, 10.49], [-5.85, 2.56, 10.46], [-5.84, 2.23, 12.4], [-5.84, 0.44, 12.4], [-7.79, 2.54, 12.4], [-7.79, 0.02, 14.34], [-5.84, 2.54, 14.34], [-5.84, 2.23, 16.29], [-5.84, 0.44, 16.29], [-7.79, 2.54, 16.29], [-7.79, 0.02, 18.24], [-5.84, 2.54, 18.24], [-5.82, 2.22, 20.14], [-5.85, 0.45, 20.15], [-7.8, 2.57, 20.18], [-7.85, 0.02, 22.13], [-5.89, 2.46, 22.11], [-5.83, 2.25, 23.91], [-5.74, 0.48, 24.37], [-7.75, 2.51, 24.06], [-3.89, 3.96, 6.62], [-1.95, 2.58, 6.61], [-1.94, 2.21, 8.46], [-1.95, 0.44, 8.47], [-3.9, 2.58, 8.49], [-3.89, 4.12, 10.49], [-1.95, 2.56, 10.46], [-1.95, 2.23, 12.4], [-1.95, 0.44, 12.4], [-3.9, 2.54, 12.4], [-3.9, 0.02, 14.34], [-1.95, 2.54, 14.34], [-1.95, 2.23, 16.29], [-1.95, 0.44, 16.29], [-3.9, 2.54, 16.29], [-3.9, 0.02, 18.24], [-1.95, 2.54, 18.24], [-1.93, 2.23, 20.18], [-1.95, 0.46, 20.19], [-3.9, 2.55, 20.18], [-3.78, 0.06, 22.21], [-1.95, 2.55, 22.14], [-1.89, 2.24, 24.04], [-1.96, 0.47, 24.02], [-3.95, 2.56, 23.96], [-11.68, 3.96, 6.62], [-9.74, 2.58, 6.61], [-9.73, 2.21, 8.46], [-9.74, 0.44, 8.47], [-0.0, 2.58, 8.49], [-11.68, 4.12, 10.49], [-9.74, 2.56, 10.46], [-9.74, 2.23, 12.4], [-9.74, 0.44, 12.4], [0.0, 2.54, 12.4], [0.0, 0.02, 14.34], [-9.74, 2.54, 14.34], [-9.74, 2.23, 16.29], [-9.74, 0.44, 16.29], [0.0, 2.54, 16.29], [0.0, 0.02, 18.24], [-9.74, 2.54, 18.24], [-9.75, 2.23, 20.17], [-9.72, 0.46, 20.2], [-11.68, 2.54, 20.17], [-11.65, 0.06, 22.32], [-9.72, 2.56, 22.14], [-9.64, 2.22, 24.04], [-9.72, 0.47, 23.99], [-0.02, 2.5, 24.1], [-10.34, 0.33, 48.6], [-9.05, 2.4, 49.39], [-7.91, 2.4, 47.05], [-6.32, 0.33, 46.8], [-10.76, 0.32, 44.58], [-9.17, 2.39, 44.69], [-7.89, 2.38, 42.38], [-6.31, 0.32, 42.38], [-10.81, 0.31, 40.12], [-9.23, 2.38, 40.12], [-7.89, 2.38, 37.86], [-6.31, 0.32, 37.86], [-10.81, 0.31, 35.6], [-9.23, 2.38, 35.6], [-7.89, 2.38, 33.34], [-6.31, 0.32, 33.34], [-10.53, 0.32, 31.27], [-8.97, 2.39, 30.92], [-7.68, 2.4, 28.52], [-6.09, 0.34, 28.4], [-10.96, 0.43, 27.28], [-9.59, 2.49, 26.68], [-4.5, 0.33, 48.6], [-3.21, 2.4, 49.39], [-2.06, 2.4, 47.05], [-0.47, 0.33, 46.8], [-4.91, 0.32, 44.58], [-3.33, 2.39, 44.69], [-2.05, 2.38, 42.38], [-0.46, 0.32, 42.38], [-4.97, 0.31, 40.12], [-3.39, 2.38, 40.12], [-2.05, 2.38, 37.86], [-0.46, 0.32, 37.86], [-4.97, 0.31, 35.6], [-3.39, 2.38, 35.6], [-2.05, 2.38, 33.34], [-0.46, 0.32, 33.34], [-5.22, 0.33, 30.92], [-3.66, 2.39, 31.25], [-2.22, 2.36, 29.14], [-0.66, 0.3, 29.38], [-4.37, 0.33, 26.19], [-2.83, 2.41, 26.63]], "relaxed_positions_A": [[-7.78, 3.96, 6.62], [-5.85, 2.58, 6.61], [-5.84, 2.21, 8.46], [-5.85, 0.44, 8.47], [-7.79, 2.58, 8.49], [-7.78, 4.12, 10.49], [-5.85, 2.56, 10.46], [-5.84, 2.23, 12.4], [-5.84, 0.44, 12.4], [-7.79, 2.54, 12.4], [-7.79, 0.02, 14.34], [-5.84, 2.54, 14.34], [-5.84, 2.23, 16.29], [-5.84, 0.44, 16.29], [-7.79, 2.54, 16.29], [-7.79, 0.02, 18.24], [-5.84, 2.54, 18.24], [-5.83, 2.22, 20.14], [-5.85, 0.45, 20.15], [-7.8, 2.56, 20.18], [-7.86, 0.03, 22.14], [-5.88, 2.46, 22.12], [-5.84, 2.26, 23.92], [-5.74, 0.49, 24.38], [-7.76, 2.52, 24.04], [-3.89, 3.96, 6.62], [-1.95, 2.58, 6.61], [-1.94, 2.21, 8.46], [-1.95, 0.44, 8.47], [-3.9, 2.58, 8.49], [-3.89, 4.12, 10.49], [-1.95, 2.56, 10.46], [-1.95, 2.23, 12.4], [-1.95, 0.44, 12.4], [-3.9, 2.54, 12.4], [-3.9, 0.02, 14.34], [-1.95, 2.54, 14.34], [-1.95, 2.23, 16.29], [-1.95, 0.44, 16.29], [-3.9, 2.54, 16.29], [-3.9, 0.02, 18.24], [-1.95, 2.54, 18.24], [-1.93, 2.23, 20.18], [-1.95, 0.46, 20.19], [-3.9, 2.55, 20.18], [-3.8, 0.06, 22.21], [-1.96, 2.55, 22.14], [-1.89, 2.24, 24.04], [-1.98, 0.48, 24.02], [-3.96, 2.58, 23.99], [-11.68, 3.96, 6.62], [-9.74, 2.58, 6.61], [-9.73, 2.21, 8.46], [-9.74, 0.44, 8.47], [-0.0, 2.58, 8.49], [-11.68, 4.12, 10.49], [-9.74, 2.56, 10.46], [-9.74, 2.23, 12.4], [-9.74, 0.44, 12.4], [0.0, 2.54, 12.4], [0.0, 0.02, 14.34], [-9.74, 2.54, 14.34], [-9.74, 2.23, 16.29], [-9.74, 0.44, 16.29], [0.0, 2.54, 16.29], [0.0, 0.02, 18.24], [-9.74, 2.54, 18.24], [-9.75, 2.24, 20.17], [-9.72, 0.46, 20.2], [-11.68, 2.54, 20.17], [-11.66, 0.06, 22.3], [-9.73, 2.56, 22.14], [-9.65, 2.22, 24.04], [-9.73, 0.47, 23.98], [-0.02, 2.5, 24.11], [-10.32, 0.34, 48.61], [-9.03, 2.41, 49.4], [-7.88, 2.41, 47.06], [-6.29, 0.34, 46.81], [-10.73, 0.33, 44.59], [-9.15, 2.4, 44.7], [-7.87, 2.39, 42.39], [-6.29, 0.33, 42.39], [-10.79, 0.33, 40.13], [-9.21, 2.39, 40.13], [-7.87, 2.39, 37.87], [-6.29, 0.33, 37.87], [-10.79, 0.33, 35.61], [-9.21, 2.39, 35.61], [-7.87, 2.39, 33.35], [-6.29, 0.33, 33.35], [-10.51, 0.33, 31.27], [-8.94, 2.39, 30.93], [-7.68, 2.4, 28.53], [-6.07, 0.33, 28.39], [-11.0, 0.43, 27.21], [-9.58, 2.49, 26.68], [-4.47, 0.34, 48.61], [-3.18, 2.41, 49.4], [-2.04, 2.41, 47.06], [-0.45, 0.34, 46.81], [-4.89, 0.33, 44.59], [-3.3, 2.4, 44.7], [-2.03, 2.39, 42.39], [-0.44, 0.33, 42.39], [-4.95, 0.33, 40.13], [-3.36, 2.39, 40.13], [-2.03, 2.39, 37.87], [-0.44, 0.33, 37.87], [-4.95, 0.33, 35.61], [-3.36, 2.39, 35.61], [-2.03, 2.39, 33.35], [-0.44, 0.33, 33.35], [-5.22, 0.33, 30.91], [-3.65, 2.4, 31.27], [-2.19, 2.37, 29.18], [-0.62, 0.3, 29.37], [-4.31, 0.31, 26.14], [-2.78, 2.39, 26.65]], "largest_force_eV_per_A": 0.058}, "run_times": ["structure search with the learned potential PET-MAD and D3 (119 atoms): 226 s on 16 vCPUs (AMD EPYC).", "r²SCAN+rVV10 potentials and edges of a bulk crystal in our DFT code, 2 runs (2 to 5 atoms): 4 to 6 s each on 16 vCPUs (AMD EPYC, Intel Xeon).", "HSE06 band edges of a bulk crystal in our DFT code, 2 runs (2 to 5 atoms): 10 to 11 s each on 16 vCPUs (AMD EPYC, Intel Xeon).", "r²SCAN+rVV10 relaxation of a slab in our DFT code, 5 runs (44 to 119 atoms): 33 to 366 s each on 16 vCPUs (AMD EPYC, Intel Xeon).", "r²SCAN+rVV10 single point of a slab in our DFT code, 5 runs (44 to 119 atoms): 32 to 173 s each on 16 vCPUs (AMD EPYC, Intel Xeon)."]}